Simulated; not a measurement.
{"series": "Diffusion of Co in place of Al, with one Al vacancy, along grain boundaries of IrAl (CsCl type)", "what_changes": "the boundary", "about": "These values are gathered from the members' own records, and the series may have further members that aren't given here. A pair of members is compared in the methods that have both. The methods disagree on it if two put it in opposite orders, each by more than any stated margin, and it's otherwise too close to tell if one is within that margin. Signs are counted likewise. A percentage is null where the mean size is within the margin. Agreement between methods doesn't show that they're right.", "quantities": [{"quantity": "migration barrier in the easiest direction, in eV", "methods_and_checks": ["r²SCAN forms and saddles in the DFT code, from a learned potential's search, with the other methods as single points on those structures, scaled to their own lattices. They're at 0 K, with one defect in a small periodic cell. Each migration barrier counts from the lowest state in its own cell, so a boundary that binds the mover can have a higher one than the crystal and still carry more. A migration barrier leaves out the cost of forming the defect. Antisites weren't sought beside a guest, while one of the host's own defects stands for any small group that was found with that atom less or more. Too few measurements could be compared to pass or fail our migration barriers in conducting compounds. The mean error of r²SCAN was 1.56 eV for 3 loosely measured activation energies of guests in films of TiN (205% of their size, with all of ours too high). Such measurements disagree widely, and a film may have open gaps between its grains."], "members": [{"member": "Σ3 (112)[1-10] symmetric tilt boundary", "r²SCAN": 2.35, "PBEsol": 2.39, "RPBE": 2.12}, {"member": "Σ5 (310)[001] symmetric tilt boundary", "r²SCAN": 1.34, "PBEsol": 1.44, "RPBE": 1.24}, {"member": "Σ3 (111)[1-10] symmetric tilt boundary", "note": "For Co in place of Al, with one Al vacancy, at the boundary: it probably lies lower just beyond the searched zone, so it may not stay at the boundary."}]}, {"quantity": "segregation energy of the lowest state, in eV (negative where it's bound)", "methods_and_checks": ["r²SCAN forms and saddles in the DFT code, from a learned potential's search, with the other methods as single points on those structures, scaled to their own lattices. They're at 0 K, with one defect in a small periodic cell. Each migration barrier counts from the lowest state in its own cell, so a boundary that binds the mover can have a higher one than the crystal and still carry more. A migration barrier leaves out the cost of forming the defect. Antisites weren't sought beside a guest, while one of the host's own defects stands for any small group that was found with that atom less or more. Too few measurements could be compared to pass or fail our migration barriers in conducting compounds. The mean error of r²SCAN was 1.56 eV for 3 loosely measured activation energies of guests in films of TiN (205% of their size, with all of ours too high). Such measurements disagree widely, and a film may have open gaps between its grains. The perfect crystal's energy, from which a segregation energy counts, is corrected to a cell of 432 sites, by r²SCAN's change there, in every method. "], "members": [{"member": "Σ3 (112)[1-10] symmetric tilt boundary", "note": "For Co in place of Al, with one Al vacancy, in the perfect crystal: the final single point at its lowest form may be in another electronic state than the one that was relaxed, or differ by its mesh. Its largest force is 0.04 eV/Å.", "r²SCAN": 0.49, "PBEsol": 0.38, "RPBE": 0.41}, {"member": "Σ5 (310)[001] symmetric tilt boundary", "note": "For Co in place of Al, with one Al vacancy, in the perfect crystal: the final single point at its lowest form may be in another electronic state than the one that was relaxed, or differ by its mesh. Its largest force is 0.04 eV/Å."}, {"member": "Σ3 (111)[1-10] symmetric tilt boundary", "note": "For Co in place of Al, with one Al vacancy, at the boundary: it probably lies lower just beyond the searched zone, so it may not stay at the boundary. For Co in place of Al, with one Al vacancy, in the perfect crystal: the final single point at its lowest form may be in another electronic state than the one that was relaxed, or differ by its mesh. Its largest force is 0.04 eV/Å."}]}, {"quantity": "migration barrier in the easiest direction less the perfect crystal's, in eV", "methods_and_checks": ["r²SCAN forms and saddles in the DFT code, from a learned potential's search, with the other methods as single points on those structures, scaled to their own lattices. They're at 0 K, with one defect in a small periodic cell. Each migration barrier counts from the lowest state in its own cell, so a boundary that binds the mover can have a higher one than the crystal and still carry more. A migration barrier leaves out the cost of forming the defect. Antisites weren't sought beside a guest, while one of the host's own defects stands for any small group that was found with that atom less or more. Too few measurements could be compared to pass or fail our migration barriers in conducting compounds. The mean error of r²SCAN was 1.56 eV for 3 loosely measured activation energies of guests in films of TiN (205% of their size, with all of ours too high). Such measurements disagree widely, and a film may have open gaps between its grains."], "members": [{"member": "Σ3 (112)[1-10] symmetric tilt boundary", "note": "For Co in place of Al, with one Al vacancy, in the perfect crystal: the final single point at its lowest form may be in another electronic state than the one that was relaxed, or differ by its mesh. Its largest force is 0.04 eV/Å.", "r²SCAN": -0.42, "PBEsol": -0.59, "RPBE": -0.46}, {"member": "Σ5 (310)[001] symmetric tilt boundary", "note": "For Co in place of Al, with one Al vacancy, in the perfect crystal: the final single point at its lowest form may be in another electronic state than the one that was relaxed, or differ by its mesh. Its largest force is 0.04 eV/Å.", "r²SCAN": -1.43, "PBEsol": -1.54, "RPBE": -1.34}, {"member": "Σ3 (111)[1-10] symmetric tilt boundary", "note": "For Co in place of Al, with one Al vacancy, at the boundary: it probably lies lower just beyond the searched zone, so it may not stay at the boundary. For Co in place of Al, with one Al vacancy, in the perfect crystal: the final single point at its lowest form may be in another electronic state than the one that was relaxed, or differ by its mesh. Its largest force is 0.04 eV/Å.", "r²SCAN": -1.69, "PBEsol": -2.04, "RPBE": -1.64}], "agreement": {"margin": 0.05, "PBEsol against r²SCAN": {"on_each_member's_sign": {"agree": 3, "disagree": 0}, "on_each_pair's_order": {"agree": 3, "disagree": 0}, "mean_difference": -0.21, "mean_absolute_difference_as_percent_of_the_mean_size": 17.8, "mean_absolute_difference_in_changes_between_members_as_percent_of_their_mean_size": 18.9}, "RPBE against r²SCAN": {"on_each_member's_sign": {"agree": 3, "disagree": 0}, "on_each_pair's_order": {"agree": 3, "disagree": 0}, "mean_difference": 0.0333, "mean_absolute_difference_as_percent_of_the_mean_size": 5.1, "mean_absolute_difference_in_changes_between_members_as_percent_of_their_mean_size": 10.2}}}, {"quantity": "activation energy of that mover's dilute flux in the easiest direction less the perfect crystal's, in eV (with the segregation energy counted)", "methods_and_checks": ["r²SCAN forms and saddles in the DFT code, from a learned potential's search, with the other methods as single points on those structures, scaled to their own lattices. They're at 0 K, with one defect in a small periodic cell. Each migration barrier counts from the lowest state in its own cell, so a boundary that binds the mover can have a higher one than the crystal and still carry more. A migration barrier leaves out the cost of forming the defect. Antisites weren't sought beside a guest, while one of the host's own defects stands for any small group that was found with that atom less or more. Too few measurements could be compared to pass or fail our migration barriers in conducting compounds. The mean error of r²SCAN was 1.56 eV for 3 loosely measured activation energies of guests in films of TiN (205% of their size, with all of ours too high). Such measurements disagree widely, and a film may have open gaps between its grains. The perfect crystal's energy, from which a segregation energy counts, is corrected to a cell of 432 sites, by r²SCAN's change there, in every method. "], "members": [{"member": "Σ3 (112)[1-10] symmetric tilt boundary", "note": "For Co in place of Al, with one Al vacancy, in the perfect crystal: the final single point at its lowest form may be in another electronic state than the one that was relaxed, or differ by its mesh. Its largest force is 0.04 eV/Å.", "r²SCAN": 0.07, "PBEsol": -0.2, "RPBE": -0.05}, {"member": "Σ5 (310)[001] symmetric tilt boundary", "note": "For Co in place of Al, with one Al vacancy, in the perfect crystal: the final single point at its lowest form may be in another electronic state than the one that was relaxed, or differ by its mesh. Its largest force is 0.04 eV/Å."}, {"member": "Σ3 (111)[1-10] symmetric tilt boundary", "note": "For Co in place of Al, with one Al vacancy, at the boundary: it probably lies lower just beyond the searched zone, so it may not stay at the boundary. For Co in place of Al, with one Al vacancy, in the perfect crystal: the final single point at its lowest form may be in another electronic state than the one that was relaxed, or differ by its mesh. Its largest force is 0.04 eV/Å."}]}]}